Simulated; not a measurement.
{"step": "MoO2Cl2* + Si* → MoO2Cl* + SiCl*", "face": "tetragonal MoSi₂(110)", "method": "r²SCAN+rVV10 single points in two plane-wave PAW programs, our DFT code and VASP 6.6.1 (at 600 eV, mostly on its GW or hard potentials, with real-space projectors and from a rough start in RPBE), on a saddle and the minima on its two sides, as rev-vdW-DF2 made them from a learned potential's path. They share the slab of 84 atoms, the k-mesh and the smearing. Both values are without spin, so that they can be compared. rev-vdW-DF2 found no moment at the saddle, though r²SCAN may have a lower, magnetic state. The minima needn't be the lowest states of the reactants and products, and a star marks what is adsorbed. This tests the programs, and says nothing of the functional's own error.", "bonded": {"before": "Mo to 2 Mo and 2 Si; Cl to 1 Mo (×2); O to 1 Mo; Si to 2 Mo and 2 Si", "top": "Mo to 2 Mo and 2 Si; Cl to 1 Mo (×2); O to 1 Mo; Si to 2 Mo and 2 Si", "after": "Mo to 2 Mo and 2 Si; Cl to 1 Mo (×2); O to 1 Mo; Si to 2 Mo and 2 Si"}, "top_above_the_minimum_before_it_eV": {"our DFT code": 0.272, "VASP": 0.273, "difference": "0.001 eV, 0.4% of their mean size"}, "top_above_the_minimum_after_it_eV": {"our DFT code": 0.025, "VASP": 0.023, "difference": "0.002 eV, of values near zero"}, "run_times": ["r²SCAN+rVV10 single point on a slab in our DFT code, with a search for lower electronic states, 3 runs (90 atoms): 107 to 407 s each on 16 vCPUs (AMD EPYC, Intel Xeon)."]}